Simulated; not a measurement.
{"formula": "Nb5Ru10ZnB4", "space_group": "P4/m", "property": "plasma frequency and Fermi velocity", "method": {"name": "r²SCAN", "program": "The DFT code and BoltzTraP2 26.3.1", "known_error": "In our tests on 28 metals, its plasma frequencies missed the measured ones by 13% in the median and were mostly too high, most of all in the magnets Fe and FeSn, at 1.7 and 2.6 times the measured."}, "notes": ["BoltzTraP2 interpolated the bands from 286 irreducible k-points. The sums over the Fermi surface are at 300 K, without spin–orbit coupling. The plasma frequency is Drude's, unscreened. All electrons are taken to have one mean free path λ, which isn't calculated. Correlations that make electrons heavier are left out."], "values": {"plasma_frequency_eV": 3.25, "rms_fermi_velocity_1e5_m_per_s": 4.0, "resistivity_times_mean_free_path_1e-16_ohm_m2": 19.9, "lowest_plasma_frequency_eV": 2.15, "highest_plasma_frequency_eV": 4.74, "resistivity_times_mean_free_path_along_best_axis_1e-16_ohm_m2": 10.1, "resistivity_times_mean_free_path_along_worst_axis_1e-16_ohm_m2": 38.5}, "structure": {"cell": {"a": 9.301, "c": 3.009}, "sites": [["Nb", "1a", 0, 0, 0], ["Nb", "4j", 0.1797, 0.326, 0], ["Ru", "2f", 0, 0.5, 0.5], ["Ru", "4k", 0.0718, 0.7811, 0.5], ["Ru", "4k", 0.2852, 0.5712, 0.5], ["Zn", "1c", 0.5, 0.5, 0], ["B", "4j", 0.1304, 0.6164, 0]], "relaxed_in": "r²SCAN", "starting_structure": "a guess, made by putting other elements into another crystal's structure, and relaxing or resizing it with learned potentials"}, "ground_state": {"method": "r²SCAN", "program": "dft", "energy_above_hull_meV_per_atom": 0, "magnetic_order": "none"}, "notes_on_the_results": {"notes": ["The plasma frequency is 2.15 eV in the ab plane and 4.74 along c, with a root mean square of 3.25. On their own k-mesh, these sums have 0.33 states per eV and atom at the Fermi level.", "The resistivity times λ is 38.5 × 10⁻¹⁶ Ω m² in the ab plane and 10.1 along c, with a harmonic mean of 19.9."]}, "run_times": {"this_property": ["r²SCAN single point with band energies, 5 runs (20 atoms, 162 k-points): from 10 s (bands at 50 k-points) to 43 s (bands at 320 k-points) on 16 vCPUs (AMD EPYC), summing to 2.2 min.", "BoltzTraP2, band interpolation and Boltzmann transport, 3 runs (20 atoms): from 4 s (13 bands, 50 irreducible k-points) to 5 s (13 bands, 286 irreducible k-points) on 4 vCPUs (AMD EPYC), summing to 14 s.", "Together these used 36 vCPU-minutes."]}}